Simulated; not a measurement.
{"property": "how strain changes a point defect's energies", "host": "silicon", "formula": "Si", "defect": "B on a site of Si paired with Sn on a site of Si", "symbol": "B_Si–Sn_Si", "method": "Plane-wave PAW DFT, in a supercell of 256 sites with one k-point away from Γ, Gaussian smearing of 0.01 eV and no symmetry, at 0 K and without vibrations, dispersion or spin–orbit coupling. Each charge starts from its own lowest site, structure and spin, which a search of many sites, rebonded shapes and random moves had found in r²SCAN and HSE06, without strain and with an older build. HSE06 relaxed the atoms to 0.005 eV/Å without strain, and to 0.01 at each strain of the series. DD-r²SCAN and r²SCAN each moved the atoms again, without strain. Each method has its own lattice and elastic constants, and its cutoff's middle is 390 eV in HSE06, 450 eV in DD-r²SCAN and 450 eV in r²SCAN. DD-r²SCAN is a dielectric-dependent global hybrid on r²SCAN, whose 8.5% of exact exchange is the inverse of r²SCAN's optical permittivity. G₀W₀ gives only the slope of the host's gap, on r²SCAN's orbitals and lattice and among 6×6×6 k-points, and warned that its gap or screening isn't converged. Each relaxed cell was searched for lower electronic states. A strained one starts from the unstrained structure and magnetic order, so another form may come lower under strain. Dipoles come from the stress less the perfect supercell's, averaged over the defect's own symmetry. Charged formation energies have Kumagai and Oba's correction, with r²SCAN's static permittivity and its slope in the strain. Their dipoles take the band edge's own slope, in place of the program's estimated offset.", "known_error": "Against measurements, and as a share of their mean size, HSE06 missed the volumes of 12 dopants in Si, Ge, GaAs and diamond by 20% on average, the pressure shifts of 16 levels in Si, Ge, GaAs and InP by 19%, and the traceless dipoles of 6 defects in Si and diamond by 26%, with every clear sign right. Most of those levels' shifts are largely the band's own. No other host was checked, and so no oxide or nitride.", "definitions": "Strain and stress are positive in tension. The conventional cell's a lies along x and its b in the plane of x and y, and tensors are listed as xx, yy, zz, yz, xz and xy. The elastic dipole is minus the formation energy's slope in the strain, with the atoms' chemical potentials fixed. The relaxation volume is that energy's slope in the pressure, where 1 Å³ is 6.24 meV/GPa. It's the crystal's change of volume at a fixed number of sites. An atom's listed neighbours are only its nearest, and may leave out bonds that are over about a tenth longer. A charged defect's values depend on where its electrons go, and have the Fermi level tied to the valence band's top unless they name the conduction band. Where a strain splits either edge, dipoles and slopes take its mean, while the series takes the highest valence state and the lowest conduction one. Under biaxial strain the crystal is a film on the named plane with a free face, and under uniaxial stress a bar along the named direction with free sides, both by linear elasticity. Slopes are for the printed orientation under each equivalent plane or direction. The series takes at each sign the one that lowers the energy most, as if the defect could turn.", "notes": [], "host_crystal": {"space_group": "Fd-3m", "a_b_c_Å": {"HSE06": [5.439, 5.439, 5.439], "DD-r²SCAN": [5.438, 5.438, 5.438], "r²SCAN": [5.444, 5.444, 5.444]}, "volume_per_atom_Å3": {"HSE06": 20.11, "DD-r²SCAN": 20.1, "r²SCAN": 20.17}, "bulk_modulus_GPa": {"HSE06": 98, "DD-r²SCAN": 99, "r²SCAN": 97}, "elastic_constants_in_HSE06_GPa": {"C11": 169, "C12": 63, "C44": 81}, "band_gap_eV": {"HSE06": 1.14, "DD-r²SCAN": 1.13, "r²SCAN": 0.77}, "gap_under_pressure_meV_per_GPa": {"HSE06": -17.8, "DD-r²SCAN": -17.0, "r²SCAN": -17.7, "G₀W₀": -15.4}, "dipole_to_add_per_unit_charge_for_the_conduction_band_in_HSE06_eV": [-1.7, -1.7, -1.7, 0.0, 0.0, 0.0]}, "states": [{"charge": -1, "net_spin_μB": 0, "structure_in_HSE06": {"point_group_within_0.04_Å": "3m", "in_words": "One Sn has 1 B at 2.28 Å and 3 Si at 2.56 Å, and lies 0.27 Å from a site of Si, which in the perfect crystal has 4 neighbours at a mean 2.35 Å. One B has 3 Si at 2.05 Å and 1 Sn at 2.28 Å, and lies 0.20 Å from a site of Si, which in the perfect crystal has 4 neighbours at a mean 2.35 Å.", "nearest_atoms_Å": ["B 0.66 0.66 -0.66", "Sn -0.66 -0.66 0.66", "Si 1.78 1.78 0.64", "Si 1.78 -0.64 -1.78", "Si -0.64 1.78 -1.78", "Si 0.62 -2.23 2.23", "Si -2.23 0.62 2.23", "Si -2.23 -2.23 -0.62"]}, "Bader_charges_and_volumes_in_HSE06": "Sn +0.38 e and 24.3 Å³; B -1.55 e and 17.4 Å³", "elastic_dipole_eV": {"HSE06": [-3.7, -3.7, -3.7, -0.5, -0.5, 0.5], "DD-r²SCAN": [-3.6, -3.6, -3.6, -0.5, -0.5, 0.5], "r²SCAN": [-3.5, -3.5, -3.5, -0.5, -0.5, 0.5]}, "relaxation_volume_Å3": {"HSE06": -6.0, "DD-r²SCAN": -5.8, "r²SCAN": -5.8}, "relaxation_volume_with_the_Fermi_level_at_the_conduction_band_Å3": {"HSE06": -3.2, "DD-r²SCAN": -3.1, "r²SCAN": -3.0}, "slopes_of_the_formation_energy": {"meV_per_%_of_biaxial_strain": {"(0 0 1), (0 1 0), (1 0 0)": {"HSE06": 46, "DD-r²SCAN": 45, "r²SCAN": 44}}, "meV_per_%_of_strain_under_uniaxial_stress": {"[1 1 0], [1 0 -1], [0 1 -1]": {"HSE06": 17, "DD-r²SCAN": 16, "r²SCAN": 16}, "[1 -1 0], [0 1 1], [1 0 1]": {"HSE06": 27, "DD-r²SCAN": 26, "r²SCAN": 26}}}}], "agreement_of_the_methods": "Each of the defect's volumes and slopes has 3 methods. Of the 5 that aren't close to zero, they agree on every sign, and their range is a median 4% of the largest size.", "series_in_HSE06": {"hydrostatic_pressure": {"volume_change_%": [-1.5, 0.0, 1.5], "pressure_GPa": [1.52, 0.0, -1.42], "band_gap_eV": [1.109, 1.136, 1.162], "charge_-1": {"change_in_formation_energy_meV": [-57, 0, 53], "mean_distance_from_Sn_to_its_1_nearest_B_Å": [2.268, 2.28, 2.293], "mean_distance_from_B_to_its_3_nearest_Si_Å": [2.04, 2.052, 2.064]}}, "biaxial_strain_on_(0 0 1)_unless_another_is_named": {"strain_%": [-2.0, -1.0, 0.0, 1.0, 2.0], "stress_GPa": [-3.92, -1.9, 0.0, 1.8, 3.49], "volume_change_per_unit_strain": 1.26, "band_gap_eV": [0.89, 1.015, 1.136, 0.965, 0.799], "rise_of_the_valence_top_beyond_its_mean_slope_meV": [97, 46, 0, 86, 169], "what_spin–orbit_coupling_would_add_to_that_rise_meV": [0, 0, 0, -14, -16], "charge_-1": {"change_in_formation_energy_meV": [-194, -93, 0, -41, -82], "mean_distance_from_Sn_to_its_1_nearest_B_Å": [2.26, 2.27, 2.28, 2.291, 2.301], "mean_distance_from_B_to_its_3_nearest_Si_Å": [2.032, 2.042, 2.052, 2.062, 2.072]}}, "uniaxial_stress_along_[1 1 0]_unless_another_is_named": {"strain_%": [-1.0, 0.0, 1.0], "stress_GPa": [-1.76, 0.0, 1.7], "volume_change_per_unit_strain": 0.59, "band_gap_eV": [1.027, 1.136, 1.048], "rise_of_the_valence_top_beyond_its_mean_slope_meV": [74, 0, 40], "what_spin–orbit_coupling_would_add_to_that_rise_meV": [-13, 0, -5], "charge_-1": {"direction": ["[1 -1 0]", null, "[1 1 0]"], "change_in_formation_energy_meV": [-101, 0, -24], "mean_distance_from_Sn_to_its_1_nearest_B_Å": [2.279, 2.28, 2.289], "mean_distance_from_B_to_its_3_nearest_Si_Å": [2.046, 2.052, 2.056]}}}, "run_times": ["HSE06 relaxation and search for lower states of the perfect supercell, in the DFT code (256 atoms): 30 s on one H200.", "HSE06 relaxation and search for lower states, in the DFT code (256 atoms): 1,540 s on 16 vCPUs (AMD EPYC).", "HSE06 relaxations and searches for lower states under strain of the perfect supercell, in the DFT code, 2 runs (256 atoms): 59 to 105 s each on one H100.", "HSE06 relaxations and searches for lower states under strain of the perfect supercell, in the DFT code, 2 runs (256 atoms): 61 to 65 s each on one H200.", "HSE06 relaxations and searches for lower states under strain, in the DFT code (256 atoms): 19,804 s on 16 vCPUs (Intel Xeon).", "DD-r²SCAN relaxation and search for lower states of the perfect supercell, in the DFT code (256 atoms): 47 s on one H200.", "DD-r²SCAN relaxation and search for lower states, in the DFT code (256 atoms): 50 s on one H100.", "r²SCAN relaxation and search for lower states of the perfect supercell, in the DFT code (256 atoms): 158 s on 16 vCPUs (AMD EPYC).", "r²SCAN relaxation and search for lower states, in the DFT code (256 atoms): 168 s on 16 vCPUs (AMD EPYC)."]}